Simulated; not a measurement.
{"material": "Fm-3m PbSe(110) on F-43m ZnTe(110)", "family": "junctions of semiconductors and insulators", "design": {"substrate": "ZnTe", "film": "PbSe", "fit": 1}, "method": "One abrupt interface between two stoichiometric slabs in vacuum, at 0 K, with the film strained to the substrate. Indices are on the axes of each space group's standard setting. Each crystal was relaxed beforehand in r²SCAN+rVV10 in VASP. The learned potential PET-MAD ranked its faces and endings, and with D3 chose the arrangement, and but for magnetic metals and some other magnets set the film's thinning and inner displacements and each slab's far face, which DFT holds as they are. r²SCAN+rVV10 in our DFT code (PAW, 480 eV, dipole correction) relaxed up to 6 Å on each side of the interface, and the same atoms of each slab alone, for up to three pairs of endings. The values are those of the pair with the highest work of separation less the cost of its two cuts, which is the potential's. Band edges are those of the unstrained bulk crystals in HSE06, plus any spin–orbit shift, lined up by the atoms' potentials in each slab's middle, and followed to the interface along any field there. The spin–orbit shifts of PbSe are HSE06's own, on that build. They're how far the whole zone's edges move, against the mean potential, when the coupling is turned on. The spin–orbit shifts of ZnTe are from r²SCAN in VASP.", "check_against_measurements": {"summary": "The valence offsets were compared with published measurements on 103 pairs, whatever face was measured, and the conduction offsets on 40, many of them derived from measured gaps. They were 0.91 and 0.93 eV off (root mean square). Half of the valence offsets were within 0.38 eV, but 19 missed by over 1 eV, and the worst by 3.9 eV. Sorted afterwards, those with a face that is said to be made neutral by a partly filled plane, or with a warning of a field, did no better than predicting no change, and those with a gap of over 6 eV were about 1.2 eV off. The work and the dipole are unchecked. About a fifth of the library was added after this comparison: most of its magnets, ordered alloys and semimetals, every crystal of over 24 atoms, and those with Pr, Nd or a noble gas.", "properties": {"valence offset": {"bar": "missed, with a mean error in a change of 0.92 eV, against a bar of 0.35 and 1.76 for predicting no change", "least_change_taken_as_resolved": "0.95 eV"}, "conduction offset": {"bar": "missed, with a mean error in a change of 0.70 eV, against a bar of 0.35 and 1.42 for predicting no change", "least_change_taken_as_resolved": "0.95 eV"}}}, "known_limit": "Our DFT code often warns that a k-mesh, which is shifted off Γ, lacks the crystal's symmetry. For 107 bulk crystals with that warning, the HSE06 gaps were within 0.1 eV of VASP's. Its effect on the slabs is untested.", "warnings": ["Nothing tests how far the two crystals would react in time, or whether this interface could be grown. Other faces, endings or oxygen contents can give very different values."], "caution": "Some of these results are doubtful; see the notes after them.", "substrate": {"formula": "ZnTe", "space_group": "F-43m", "lattice_lengths_A": [6.085, 6.085, 6.085], "face": "(110)", "cells_in_the_ending": 1, "outer_planes_before_relaxing": "ZnTe, ZnTe at 2.2 Å", "on_the_relaxed_bare_face": "each element's outermost atom lies at a depth of 0.0 Å for Te and 0.7 Å for Zn", "hse06_gap_eV": 2.03, "r2scan_rvv10_gap_without_spin_orbit_coupling_eV": 1.83, "spin_orbit_coupling_included": true, "bare_ionisation_energy_eV": 5.37, "bare_electron_affinity_eV": 3.34}, "film": {"formula": "PbSe", "space_group": "Fm-3m", "lattice_lengths_A": [6.145, 6.145, 6.145], "face": "(110)", "cells_in_the_ending": 1, "outer_planes_before_relaxing": "PbSe, PbSe at 2.2 Å", "on_the_relaxed_bare_face": "each element's outermost atom lies at a depth of 0.0 Å for Se and 0.1 Å for Pb", "note": "The lattice lengths are the unstrained crystal's, and the bare levels the strained film's.", "hse06_gap_eV": 0.15, "r2scan_rvv10_gap_without_spin_orbit_coupling_eV": 0.57, "spin_orbit_coupling_included": true, "bare_ionisation_energy_eV": 4.68, "bare_electron_affinity_eV": 4.52}, "fit": "1 cell of PbSe(110) on 1 of ZnTe(110), with [1-10] along [1-10], in 26.2 Å² and 40 atoms; the film is strained by −1.0% and −1.0% in the plane and +1.0% along its normal", "values": {"valence_offset_eV": 0.11, "conduction_offset_eV": -1.77, "work_of_separation_J_per_m2": 0.78, "shortest_distance_across_A": 2.46, "interface_dipole_eV": -0.59, "alignment": "between types I and II, as the two valence edges are nearly level"}, "standard_errors": {}, "definitions": {"valence_offset_eV": "The film's valence edge less the substrate's.", "conduction_offset_eV": "The film's conduction edge less the substrate's.", "work_of_separation_J_per_m2": "The energy to part the interface into two relaxed slabs, with the film still strained.", "shortest_distance_across_A": "The shortest distance between an atom of the substrate and one of the film.", "interface_dipole_eV": "How far joining raises the film's levels against the substrate's, from where a common vacuum level puts them."}, "search": ["the learned potential PET-MAD, with D3's dispersion, relaxed 32 placings, and has a work of separation of 0.78 J/m² for this one", "ZnTe ends, before relaxing and in one cell of its face, in ZnTe, ZnTe at 2.2 Å", "PbSe ends, before relaxing and in one cell of its face, in PbSe, PbSe at 2.2 Å"], "other_endings": [], "bonding": "shortest distance across 2.46 Å (Se–Zn, the film's atom first); contacts within 1.17 times their covalent radii and 0.7 Å of both atoms' shortest: Se–Zn 3.8 per nm² at 2.46 Å", "structure": {"cell_A": [[4.303, 0.0, 0.0], [0.0, 6.085, 0.0], [0.0, 0.0, 56.0]], "symbols": "Zn Te Zn Te Zn Te Zn Te Zn Te Zn Te Zn Te Zn Te Zn Te Pb Se Pb Se Pb Se Pb Se Pb Se Pb Se Pb Se Pb Se Pb Se Pb Se Pb Se", "substrate_atoms": 18, "positions_from_the_learned_potential_A": [[4.3, 5.62, 7.98], [2.15, 4.4, 7.25], [2.15, 3.06, 9.51], [4.3, 1.53, 9.62], [0.0, 6.07, 11.76], [2.15, 4.55, 11.72], [2.15, 3.04, 13.88], [0.0, 1.52, 13.88], [0.0, 0.0, 16.04], [2.15, 4.56, 16.04], [2.15, 3.04, 18.19], [0.0, 1.52, 18.19], [0.0, 6.08, 20.33], [2.15, 4.57, 20.33], [2.16, 3.05, 22.46], [0.01, 1.54, 22.48], [0.01, 0.06, 24.61], [2.16, 4.54, 24.61], [0.0, 4.04, 48.73], [0.0, 0.76, 48.75], [2.15, 0.84, 46.79], [2.15, 3.86, 46.78], [0.0, 3.89, 44.38], [0.0, 0.81, 44.37], [2.15, 0.83, 42.28], [2.15, 3.87, 42.28], [0.0, 3.87, 40.08], [0.0, 0.83, 40.08], [2.15, 0.83, 37.89], [2.15, 3.87, 37.89], [0.0, 3.87, 35.7], [0.0, 0.83, 35.7], [2.15, 0.83, 33.5], [2.15, 3.87, 33.5], [0.0, 3.87, 31.35], [0.0, 0.82, 31.32], [2.15, 0.81, 29.03], [2.16, 3.87, 29.15], [0.0, 3.83, 27.04], [0.0, 0.95, 26.92]], "relaxed_positions_A": [[4.3, 5.62, 7.98], [2.15, 4.4, 7.25], [2.15, 3.06, 9.51], [4.3, 1.53, 9.62], [0.0, 6.07, 11.76], [2.15, 4.55, 11.72], [2.15, 3.04, 13.88], [0.0, 1.52, 13.88], [0.0, 0.0, 16.04], [2.15, 4.56, 16.04], [2.15, 3.04, 18.19], [0.0, 1.52, 18.19], [0.0, 6.09, 20.34], [2.15, 4.58, 20.32], [2.15, 3.06, 22.47], [0.0, 1.55, 22.48], [0.0, 0.05, 24.61], [2.15, 4.54, 24.61], [0.0, 4.05, 48.73], [0.0, 0.76, 48.75], [2.15, 0.85, 46.8], [2.15, 3.87, 46.78], [0.0, 3.9, 44.38], [0.0, 0.82, 44.37], [2.16, 0.84, 42.28], [2.16, 3.88, 42.28], [0.0, 3.88, 40.09], [0.0, 0.84, 40.09], [2.16, 0.84, 37.89], [2.16, 3.88, 37.89], [0.0, 3.88, 35.7], [0.0, 0.84, 35.7], [2.16, 0.84, 33.5], [2.16, 3.88, 33.5], [0.0, 3.85, 31.37], [0.0, 0.85, 31.31], [2.15, 0.79, 29.05], [2.15, 3.88, 29.14], [0.0, 3.8, 27.07], [0.0, 0.89, 26.93]], "largest_force_eV_per_A": 0.059}, "notes_on_the_results": {"warnings": ["Spin–orbit coupling may close or invert PbSe's gap, so its edges may be out by a few tenths of an eV.", "The comparison with measurements had no search of the whole zone, and took every spin–orbit shift from r²SCAN, so it doesn't test how the edges of PbSe are found here."]}, "run_times": ["structure search with the learned potential PET-MAD and D3 (40 atoms): 107 s on 16 vCPUs (AMD EPYC).", "r²SCAN+rVV10 potentials and edges of a bulk crystal in our DFT code, 2 runs (2 atoms): 4 s each on 16 vCPUs (AMD EPYC).", "HSE06 band edges of a bulk crystal in our DFT code, 2 runs (2 atoms): 6 to 26 s each on 16 vCPUs (AMD EPYC, Intel Xeon).", "r²SCAN+rVV10 relaxation of a slab in our DFT code, 3 runs (18 to 40 atoms): 15 to 72 s each on 16 vCPUs (AMD EPYC).", "r²SCAN+rVV10 single point of a slab in our DFT code, 3 runs (18 to 40 atoms): 14 to 51 s each on 16 vCPUs (AMD EPYC, Intel Xeon).", "HSE06 band edges of ZnTe, at listed points and over the zone, in our DFT code (2 atoms): 11 s on 16 vCPUs (Intel Xeon).", "HSE06 band edges of PbSe, at listed points and over the zone, in our DFT code (2 atoms): 9 s on 16 vCPUs (Intel Xeon).", "HSE06 band edges of PbSe over the zone, without and with spin–orbit coupling, each started from r²SCAN, in our DFT code (2 atoms): 41 s on 16 vCPUs (Intel Xeon)."]}